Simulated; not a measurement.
{"material": "P-42₁c Pd₄Se(001) on R-3 SbI₃(0001)", "family": "metals on semiconductors and insulators", "design": {"substrate": "SbI3", "film": "Pd4Se", "fit": 1}, "method": "One abrupt interface between two stoichiometric slabs in vacuum, at 0 K, with the film strained to the substrate. Indices are on the axes of each space group's standard setting. Each crystal was relaxed beforehand in r²SCAN+rVV10 in VASP. The learned potential PET-MAD ranked its faces and endings, and with D3 chose the arrangement, and but for magnetic metals and some other magnets set the film's thinning and inner displacements and each slab's far face, which DFT holds as they are. r²SCAN+rVV10 in our DFT code (PAW, 480 eV, dipole correction) relaxed up to 6 Å on each side of the interface, and the same atoms of each slab alone, for up to three pairs of endings. The values are those of the pair with the highest work of separation less the cost of its two cuts, which is the potential's less what the bare slabs gain in DFT. Band edges are those of the unstrained bulk crystals in HSE06, plus any spin–orbit shift from r²SCAN in VASP, lined up by the atoms' potentials in each slab's middle, and followed to the interface along any field there.", "check_against_measurements": {"summary": "The barriers were compared with published measurements on 249 pairs, whatever face was measured and with a pair's two barriers related by its measured gap, and were 0.45 eV off for electrons and 0.53 for holes (root mean square), with the largest misses on wide gaps. Their differences between two substrates under one metal beat predicting none, though for electrons only narrowly without the gaps of over 5 eV, but those between two metals on one substrate didn't: they were 0.44 eV off against 0.38, though 70% of those measured at 0.2 eV or more had the right sign. The works were compared with those of 62 pairs, mostly from liquid drops on ceramics or glass and then raised by 28% (the median by which the solid metals' calculated surface energies exceed their liquids' measured surface tensions), and were 0.76 J/m² too high on average, most of all on nitrides, SiC and diamond, and their differences were worse than predicting none (1.04 against 0.54 J/m²). The dipole is unchecked. Where two metals' barriers were calculated to differ by 0.65 eV or more, the measured difference was typically a third of that, so a ranking of metals is the calculation's, and may not hold in real contacts. The 25 electron barriers that were calculated at 0.6 eV or less, with 1.5 eV or more for holes, were 0.5 eV too low on average. About a fifth of the library was added after this comparison: most of its magnets, ordered alloys and semimetals, every crystal of over 24 atoms, and those with Pr, Nd or a noble gas. Eleven electron barriers with those metals, seven of them Cr's, were then 0.77 eV off, or 0.43 without Cr on BN, which was 2.2 eV too low. Three more were stopped unfinished.", "properties": {"electron barrier": {"bar": "missed, with an error in a change of substrate of 0.63 eV, against a bar of 0.40 and 1.31 for predicting no change", "least_change_taken_as_resolved": "0.65 eV"}, "hole barrier": {"bar": "missed, with an error in a change of substrate of 0.80 eV, against a bar of 0.40 and 1.71 for predicting no change", "least_change_taken_as_resolved": "0.8 eV"}}, "failed": {"a barrier's change between two metals on one substrate": "an error of 0.44 eV, against a bar of 0.40 and 0.38 for predicting no change", "work of separation": "an error in a change of 1.04 J/m², against a bar of 0.45 and 0.54 for predicting no change"}}, "known_limit": "Against measurements of liquid metals on crystals with a gap, this method's works of separation did worse than predicting no change. They are those of ideal, clean faces, and can be many times the measured ones, above all on diamond, SiC and nitrides. Our DFT code often warns that a k-mesh, which is shifted off Γ, lacks the crystal's symmetry. For 107 bulk crystals with that warning, the HSE06 gaps were within 0.1 eV of VASP's. Its effect on the slabs is untested.", "warnings": ["Nothing tests how far the two crystals would react in time, or whether this interface could be grown. Other faces, endings or oxygen contents can give very different values."], "caution": "Some of these results are doubtful; see the notes after them.", "substrate": {"formula": "SbI3", "space_group": "R-3", "lattice_lengths_A": [7.431, 7.431, 20.74], "face": "(0001)", "cells_in_the_ending": 1, "outer_planes_before_relaxing": "I₃, Sb₂ at 1.8 Å", "on_the_relaxed_bare_face": "each element's outermost atom lies at a depth of 0.0 Å for I and 1.8 Å for Sb", "hse06_gap_eV": 2.19, "r2scan_rvv10_gap_without_spin_orbit_coupling_eV": 2.27, "spin_orbit_coupling_included": true, "bare_ionisation_energy_eV": 6.25, "bare_electron_affinity_eV": 4.06}, "film": {"formula": "Pd4Se", "space_group": "P-42_1c", "lattice_lengths_A": [5.255, 5.255, 5.677], "face": "(001)", "cells_in_the_ending": 1, "outer_planes_before_relaxing": "Pd₂, Pd₂ at 1.1 Å, Se at 2.0 Å, Pd₂ at 2.8 Å", "on_the_relaxed_bare_face": "each element's outermost atom lies at a depth of 0.0 Å for Pd and 1.6 Å for Se", "note": "The lattice lengths are the unstrained crystal's, and the bare levels the strained film's.", "bare_work_function_eV": 4.77}, "fit": "5 cells of Pd₄Se(001) on 3 of SbI₃(0001), with [1-10] along [1-210], in 143.5 Å² and 197 atoms; the film is strained by +3.9% and +0.0% in the plane and −2.2% along its normal", "values": {"electron_barrier_eV": 0.74, "hole_barrier_eV": 1.45, "work_of_separation_J_per_m2": 1.25, "shortest_distance_across_A": 2.56, "interface_dipole_eV": -0.03}, "standard_errors": {}, "definitions": {"electron_barrier_eV": "The substrate's conduction edge less the Fermi level.", "hole_barrier_eV": "The Fermi level less the substrate's valence edge.", "work_of_separation_J_per_m2": "The energy to part the interface into two relaxed slabs, with the film still strained.", "shortest_distance_across_A": "The shortest distance between an atom of the substrate and one of the film.", "interface_dipole_eV": "How far joining raises the film's levels against the substrate's, from where a common vacuum level puts them."}, "search": ["the learned potential PET-MAD, with D3's dispersion, relaxed 48 placings of 3 pairs of endings, and has a work of separation of 1.26 J/m² for this one", "SbI₃ ends, before relaxing and in one cell of its face, in I₃, Sb₂ at 1.8 Å", "Pd₄Se ends, before relaxing and in one cell of its face, in Pd₂, Pd₂ at 1.1 Å, Se at 2.0 Å, Pd₂ at 2.8 Å"], "other_endings": ["in the same DFT with Pd₄Se ending in Pd₂, Se at 0.9 Å, Pd₂ at 1.8 Å, Pd₂ at 2.8 Å, which ranks 0.55 J/m² behind: electron barrier 0.54 eV, hole barrier 1.65 eV, dipole +0.35 eV and work of separation 0.79 J/m², with a bare work function of 4.95 eV for Pd₄Se and Pd–I nearest across (its joined cell's furthest atom, of Pd, moved 0.53 Å)", "in the same DFT with Pd₄Se ending in Se, Pd₂ at 0.9 Å, Pd₂ at 2.0 Å, Se at 2.8 Å, which ranks 0.94 J/m² behind: electron barrier 0.78 eV, hole barrier 1.41 eV, dipole +0.32 eV and work of separation 0.29 J/m², with a bare work function of 5.16 eV for Pd₄Se and Pd–I nearest across (its joined cell's furthest atom, of I, moved 0.45 Å)"], "bonding": "shortest distance across 2.56 Å (Pd–Sb, the film's atom first); contacts within 1.17 times their covalent radii and 0.7 Å of both atoms' shortest: Pd–Sb 2.1 per nm² at 2.56–2.67 Å, Pd–I 18.8 per nm² at 2.61–3.21 Å", "structure": {"cell_A": [[7.431, 0.0, 0.0], [-3.716, 19.308, 0.0], [0.0, 0.0, 46.08]], "symbols": "I I I Sb Sb I I I I I I Sb Sb I I I I I I Sb Sb I I I I I I Sb Sb I I I I I I Sb Sb I I I I I I Sb Sb I I I I I I Sb Sb I I I I I I Sb Sb I I I I I I Sb Sb I I I Se Pd Pd Pd Pd Se Pd Pd Pd Pd Se Pd Pd Pd Pd Se Pd Pd Pd Pd Se Pd Pd Pd Pd Se Pd Pd Pd Pd Se Pd Pd Pd Pd Se Pd Pd Pd Pd Se Pd Pd Pd Pd Se Pd Pd Pd Pd Se Pd Pd Pd Pd Se Pd Pd Pd Pd Se Pd Pd Pd Pd Se Pd Pd Pd Pd Se Pd Pd Pd Pd Se Pd Pd Pd Pd Se Pd Pd Pd Pd Se Pd Pd Pd Pd Se Pd Pd Pd Pd Se Pd Pd Pd Pd Se Pd Pd Pd Pd Se Pd Pd Pd Pd Se Pd Pd Pd Pd Se Pd Pd Pd Pd Se Pd Pd Pd Pd", "substrate_atoms": 72, "positions_from_the_learned_potential_A": [[1.22, 2.16, 6.97], [4.98, 4.31, 6.97], [1.24, 6.41, 6.97], [0.0, 4.29, 8.71], [0.01, 0.0, 8.75], [6.23, 2.13, 10.5], [6.17, 6.42, 10.5], [2.48, 4.32, 10.5], [4.92, 0.02, 13.84], [1.28, 2.16, 13.84], [4.95, 4.25, 13.84], [3.72, 2.15, 15.58], [-0.0, 4.29, 15.64], [-1.2, 6.41, 17.38], [2.44, 4.27, 17.38], [6.19, 2.19, 17.38], [4.86, 4.44, 20.9], [1.36, 19.16, 20.59], [1.18, 2.08, 20.67], [-3.62, 19.12, 22.16], [3.76, 2.1, 22.36], [2.48, 3.91, 24.32], [6.22, 1.74, 24.07], [-1.2, 19.28, 24.36], [4.93, 8.59, 6.97], [1.27, 10.74, 6.97], [-2.47, 12.85, 6.97], [3.72, 10.73, 8.71], [3.72, 6.44, 8.75], [2.51, 8.57, 10.5], [2.45, 12.86, 10.5], [-1.24, 10.76, 10.5], [1.2, 6.46, 13.84], [4.99, 8.6, 13.84], [1.24, 10.68, 13.84], [-0.0, 8.58, 15.58], [3.72, 10.73, 15.64], [2.51, 12.85, 17.38], [-1.28, 10.71, 17.38], [2.48, 8.62, 17.38], [1.11, 10.76, 20.75], [1.18, 6.64, 21.39], [4.82, 8.6, 20.84], [3.69, 6.79, 22.58], [-1.28, 8.06, 24.63], [-1.21, 11.33, 24.45], [2.56, 9.16, 24.42], [6.43, 5.11, 24.73], [1.22, 15.03, 6.97], [-2.45, 17.18, 6.97], [1.24, 19.28, 6.97], [0.0, 17.17, 8.71], [0.01, 12.87, 8.75], [-1.21, 15.0, 10.5], [-1.26, 19.29, 10.5], [2.48, 17.19, 10.5], [4.92, 12.89, 13.84], [1.28, 15.04, 13.84], [-2.48, 17.12, 13.84], [3.72, 15.02, 15.58], [-0.0, 17.16, 15.64], [-1.2, 19.28, 17.38], [2.44, 17.14, 17.38], [-1.24, 15.06, 17.38], [-2.27, 17.1, 20.52], [4.93, 12.91, 20.63], [1.36, 15.12, 20.59], [0.11, 12.92, 22.13], [3.84, 15.06, 22.36], [2.6, 17.11, 24.53], [-1.22, 15.17, 24.32], [2.53, 12.98, 24.06], [6.38, 1.43, 39.11], [2.14, 18.54, 38.1], [-0.52, 3.62, 38.1], [4.84, 1.94, 37.29], [0.49, 0.92, 37.29], [2.67, 1.43, 36.33], [-0.54, 2.94, 35.44], [2.16, 19.22, 35.44], [1.2, 0.87, 34.43], [4.13, 1.98, 34.43], [6.38, 1.43, 33.58], [2.14, 18.43, 32.7], [-0.53, 3.74, 32.7], [4.91, 1.97, 31.64], [0.42, 0.89, 31.65], [2.66, 1.42, 30.83], [-0.56, 2.97, 29.91], [2.15, 19.19, 29.91], [1.21, 0.92, 28.9], [4.13, 1.96, 28.93], [6.4, 1.4, 27.97], [2.17, 18.45, 27.14], [-0.56, 3.67, 27.17], [4.68, 1.99, 26.31], [0.61, 0.89, 26.21], [2.67, 13.02, 39.11], [2.14, 10.82, 38.1], [3.19, 15.21, 38.1], [1.13, 13.53, 37.29], [4.21, 12.51, 37.29], [-1.05, 13.01, 36.33], [3.18, 14.53, 35.44], [2.16, 11.5, 35.44], [4.91, 12.46, 34.43], [0.41, 13.56, 34.43], [2.66, 13.01, 33.58], [2.14, 10.71, 32.7], [3.18, 15.32, 32.7], [1.19, 13.56, 31.64], [4.13, 12.47, 31.65], [-1.05, 13.04, 30.83], [3.17, 14.56, 29.93], [2.17, 11.49, 29.92], [4.93, 12.52, 28.91], [0.41, 13.54, 28.9], [2.68, 13.01, 27.98], [2.15, 10.72, 27.19], [3.15, 15.28, 27.19], [1.01, 13.57, 26.27], [4.31, 12.4, 26.25], [-1.05, 16.88, 39.11], [-1.58, 14.68, 38.1], [-0.52, 19.07, 38.1], [-2.59, 17.39, 37.29], [0.49, 16.37, 37.29], [2.67, 16.87, 36.33], [-0.54, 18.39, 35.44], [-1.56, 15.36, 35.44], [1.2, 16.32, 34.43], [-3.3, 17.43, 34.43], [-1.05, 16.88, 33.58], [-1.57, 14.57, 32.7], [-0.53, 19.18, 32.7], [-2.52, 17.42, 31.64], [0.42, 16.33, 31.65], [2.66, 16.88, 30.82], [-0.54, 18.42, 29.91], [-1.57, 15.33, 29.89], [1.19, 16.35, 28.91], [-3.31, 17.42, 28.9], [-1.07, 16.87, 27.99], [-1.54, 14.57, 27.09], [-0.56, 19.15, 27.13], [-2.7, 17.32, 26.21], [0.59, 16.37, 26.22], [2.67, 5.29, 39.11], [2.14, 3.1, 38.1], [3.19, 7.49, 38.1], [1.13, 5.8, 37.29], [4.21, 4.78, 37.29], [6.38, 5.29, 36.33], [3.18, 6.8, 35.44], [2.16, 3.78, 35.44], [4.91, 4.73, 34.43], [0.41, 5.84, 34.43], [2.66, 5.29, 33.58], [2.14, 2.99, 32.7], [3.18, 7.6, 32.7], [1.19, 5.83, 31.64], [4.13, 4.75, 31.65], [6.38, 5.29, 30.83], [3.18, 6.85, 29.97], [2.13, 3.73, 29.94], [4.94, 4.82, 28.9], [0.39, 5.84, 28.9], [2.66, 5.26, 28.07], [2.18, 2.99, 27.15], [3.15, 7.5, 27.26], [1.11, 5.76, 26.23], [4.26, 4.84, 26.24], [-1.05, 9.15, 39.11], [5.85, 6.96, 38.1], [-0.52, 11.35, 38.1], [4.84, 9.66, 37.29], [0.49, 8.64, 37.29], [2.67, 9.15, 36.33], [-0.54, 10.66, 35.44], [5.87, 7.64, 35.44], [1.2, 8.6, 34.43], [4.13, 9.7, 34.43], [-1.05, 9.15, 33.58], [5.86, 6.85, 32.7], [-0.53, 11.46, 32.7], [4.91, 9.69, 31.64], [0.42, 8.61, 31.65], [2.66, 9.17, 30.83], [-0.51, 10.74, 29.93], [5.86, 7.61, 29.91], [1.19, 8.62, 28.93], [4.13, 9.71, 28.91], [-1.05, 9.2, 28.03], [5.91, 6.97, 27.04], [-0.56, 11.45, 27.15], [4.57, 9.51, 26.17], [0.72, 8.54, 26.2]], "relaxed_positions_A": [[1.22, 2.16, 6.97], [4.98, 4.31, 6.97], [1.24, 6.41, 6.97], [0.0, 4.29, 8.71], [0.01, 0.0, 8.75], [6.23, 2.13, 10.5], [6.17, 6.42, 10.5], [2.48, 4.32, 10.5], [4.92, 0.02, 13.84], [1.28, 2.16, 13.84], [4.95, 4.25, 13.84], [3.72, 2.15, 15.58], [0.0, 4.29, 15.64], [-1.2, 6.41, 17.38], [2.44, 4.27, 17.38], [6.19, 2.19, 17.38], [4.86, 4.51, 20.89], [1.41, 19.13, 20.6], [1.19, 2.06, 20.67], [-3.59, 19.08, 22.2], [3.77, 2.07, 22.43], [2.48, 3.9, 24.34], [6.27, 1.75, 24.1], [-1.15, 19.28, 24.39], [4.93, 8.59, 6.97], [1.27, 10.74, 6.97], [-2.47, 12.85, 6.97], [3.72, 10.73, 8.71], [3.72, 6.44, 8.75], [2.51, 8.57, 10.5], [2.45, 12.86, 10.5], [-1.24, 10.76, 10.5], [1.2, 6.46, 13.84], [4.99, 8.6, 13.84], [1.24, 10.68, 13.84], [0.0, 8.58, 15.58], [3.72, 10.73, 15.64], [2.51, 12.85, 17.38], [-1.28, 10.71, 17.38], [2.48, 8.62, 17.38], [1.08, 10.75, 20.8], [1.1, 6.63, 21.38], [4.75, 8.65, 20.89], [3.61, 6.75, 22.56], [-1.25, 8.05, 24.59], [-1.12, 11.39, 24.54], [2.57, 9.19, 24.56], [6.44, 5.13, 24.81], [1.22, 15.03, 6.97], [-2.45, 17.18, 6.97], [1.24, 19.28, 6.97], [0.0, 17.17, 8.71], [0.01, 12.87, 8.75], [-1.21, 15.0, 10.5], [-1.26, 19.29, 10.5], [2.48, 17.19, 10.5], [4.92, 12.89, 13.84], [1.28, 15.04, 13.84], [-2.48, 17.12, 13.84], [3.72, 15.02, 15.58], [0.0, 17.16, 15.64], [-1.2, 19.28, 17.38], [2.44, 17.14, 17.38], [-1.24, 15.06, 17.38], [-2.21, 17.14, 20.48], [4.96, 12.93, 20.62], [1.37, 15.11, 20.54], [0.07, 12.94, 22.15], [3.8, 15.14, 22.44], [2.54, 17.13, 24.57], [-1.24, 15.25, 24.34], [2.59, 13.0, 24.06], [6.37, 1.42, 39.13], [2.13, 18.53, 38.12], [-0.54, 3.61, 38.12], [4.83, 1.93, 37.31], [0.48, 0.91, 37.32], [2.65, 1.42, 36.36], [-0.55, 2.93, 35.46], [2.15, 19.21, 35.46], [1.18, 0.86, 34.45], [4.12, 1.97, 34.45], [6.36, 1.42, 33.6], [2.13, 18.42, 32.72], [-0.55, 3.72, 32.72], [4.9, 1.96, 31.67], [0.4, 0.88, 31.67], [2.65, 1.41, 30.83], [-0.56, 2.94, 29.93], [2.13, 19.21, 29.93], [1.21, 0.88, 28.91], [4.13, 1.99, 28.94], [6.38, 1.39, 27.98], [2.15, 18.43, 27.14], [-0.56, 3.66, 27.16], [4.66, 2.01, 26.29], [0.61, 0.85, 26.2], [2.65, 13.0, 39.13], [2.13, 10.81, 38.12], [3.18, 15.2, 38.12], [1.11, 13.52, 37.31], [4.19, 12.49, 37.32], [-1.06, 13.0, 36.36], [3.16, 14.52, 35.46], [2.15, 11.49, 35.46], [4.9, 12.45, 34.45], [0.4, 13.55, 34.45], [2.65, 13.0, 33.6], [2.13, 10.7, 32.72], [3.17, 15.31, 32.72], [1.18, 13.55, 31.67], [4.12, 12.46, 31.67], [-1.06, 13.03, 30.83], [3.15, 14.53, 29.96], [2.13, 11.5, 29.93], [4.91, 12.5, 28.93], [0.39, 13.59, 28.91], [2.65, 13.0, 27.99], [2.14, 10.73, 27.12], [3.15, 15.27, 27.2], [0.99, 13.52, 26.21], [4.29, 12.42, 26.26], [-1.06, 16.87, 39.13], [-1.59, 14.67, 38.12], [-0.54, 19.06, 38.12], [-2.6, 17.38, 37.31], [0.48, 16.36, 37.32], [2.65, 16.86, 36.36], [-0.55, 18.38, 35.46], [-1.57, 15.35, 35.46], [1.18, 16.31, 34.45], [-3.32, 17.42, 34.45], [-1.07, 16.86, 33.6], [-1.59, 14.56, 32.72], [-0.55, 19.17, 32.72], [-2.54, 17.41, 31.67], [0.4, 16.32, 31.67], [2.65, 16.87, 30.83], [-0.54, 18.39, 29.93], [-1.6, 15.34, 29.89], [1.21, 16.35, 28.91], [-3.34, 17.43, 28.91], [-1.08, 16.88, 28.0], [-1.53, 14.56, 27.1], [-0.58, 19.16, 27.15], [-2.71, 17.32, 26.2], [0.58, 16.31, 26.24], [2.65, 5.28, 39.13], [2.13, 3.09, 38.12], [3.18, 7.48, 38.12], [1.11, 5.79, 37.31], [4.19, 4.77, 37.32], [6.37, 5.28, 36.36], [3.16, 6.79, 35.46], [2.15, 3.77, 35.46], [4.9, 4.72, 34.45], [0.4, 5.83, 34.45], [2.65, 5.28, 33.6], [2.13, 2.98, 32.72], [3.17, 7.59, 32.72], [1.18, 5.82, 31.67], [4.12, 4.74, 31.67], [6.37, 5.28, 30.84], [3.17, 6.83, 29.99], [2.11, 3.73, 29.97], [4.97, 4.83, 28.89], [0.37, 5.88, 28.9], [2.67, 5.27, 28.12], [2.17, 2.97, 27.19], [3.15, 7.51, 27.23], [1.17, 5.75, 26.23], [4.24, 4.8, 26.25], [-1.06, 9.14, 39.13], [5.84, 6.95, 38.12], [-0.54, 11.34, 38.12], [4.83, 9.65, 37.31], [0.48, 8.63, 37.32], [2.65, 9.14, 36.36], [-0.55, 10.65, 35.46], [5.86, 7.63, 35.46], [1.18, 8.59, 34.45], [4.12, 9.69, 34.45], [-1.07, 9.14, 33.6], [5.84, 6.84, 32.72], [-0.55, 11.45, 32.72], [4.9, 9.68, 31.67], [0.4, 8.6, 31.67], [2.65, 9.16, 30.84], [-0.54, 10.73, 29.97], [5.83, 7.61, 29.93], [1.19, 8.64, 28.93], [4.09, 9.73, 28.92], [-1.08, 9.18, 28.08], [5.93, 6.95, 27.01], [-0.58, 11.47, 27.22], [4.68, 9.53, 26.16], [0.68, 8.47, 26.21]], "largest_force_eV_per_A": 0.033}, "notes_on_the_results": {"warnings": ["The joined cell has rearranged, moving an atom of Sb in SbI₃ by 2.5 Å, and another search could end elsewhere.", "The crystals have begun to react or mix, and the values include that. These atoms have lost at least half of their shortest bonds to their own crystal, and are bonded to the other: 1 Sb of SbI₃ (from I to Pd) and 1 I of SbI₃ (from Sb to Pd)."]}, "run_times": ["structure search with the learned potential PET-MAD and D3 (197 atoms): 889 s on 16 vCPUs (AMD EPYC).", "r²SCAN+rVV10 potentials and edges of a bulk crystal in our DFT code (8 atoms): 7 s on 16 vCPUs (AMD EPYC).", "HSE06 band edges of a bulk crystal in our DFT code (8 atoms): 41 s on 16 vCPUs (Intel Xeon).", "r²SCAN+rVV10 relaxation of a slab in our DFT code, 7 runs (72 to 197 atoms): 65 to 1,533 s each on 16 vCPUs (AMD EPYC, Intel Xeon).", "r²SCAN+rVV10 single point of a slab in our DFT code, 3 runs (197 atoms): 495 to 676 s each on 60 vCPUs (AMD EPYC, Intel Xeon).", "r²SCAN+rVV10 single point of a slab in our DFT code, 4 runs (72 to 125 atoms): 177 to 469 s each on 16 vCPUs (AMD EPYC, Intel Xeon)."]}